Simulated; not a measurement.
{"formula": "Ba2ZnGa3", "space_group": "Cm", "property": "Bader charges", "method": {"name": "r²SCAN, with Bader's analysis of the density", "program": "our DFT code", "known_error": "In our tests on over 100 crystals, our DFT code's and VASP's mean charges of an element differed by 0.01 e in the median, and by about 0.3 e at most, in perchlorates, where our DFT code's match a calculation with all the electrons."}, "notes": ["A Bader charge is not an oxidation state: in a salt it's usually smaller, and in an alloy it also counts how the atoms share the space.", "Our own script averages the atoms' charges, and gives any maximum of the density on a bond between two like atoms of a non-metal or metalloid to those atoms.", "Electrons between the atoms, as in an electride, count as an atom's unless the density has a maximum there."], "values": {"mean_charges_e": {"Ba": 1.13, "Zn": -0.4, "Ga": -0.62}, "mean_basin_volumes_Å3": {"Ba": 27.4, "Zn": 22.6, "Ga": 25.8}}, "structure": {"cell": {"a": 11.366, "b": 4.863, "c": 7.763, "beta": 133.77}, "sites": [["Ba", "2a", 0, 0, 0], ["Ba", "2a", 0.5035, 0, 0.3792], ["Zn", "2a", 0.1711, 0, 0.7734], ["Ga", "2a", 0.3285, 0, 0.6071], ["Ga", "2a", 0.675, 0, 0.953], ["Ga", "2a", 0.8275, 0, 0.4203]], "relaxed_in": "r²SCAN", "starting_structure": "a guess, made by putting other elements into another crystal's structure, and relaxing or resizing it with learned potentials"}, "ground_state": {"method": "r²SCAN", "program": "our DFT code", "energy_above_hull_meV_per_atom": 41, "magnetic_order": "none"}, "run_times": {"this_property": ["Our DFT code, r²SCAN single point with Bader charges (6 atoms, 576 k-points): 48 s on 4 vCPUs (AMD EPYC)."]}}